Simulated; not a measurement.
{"property": "energy of slip along a plane", "host": "AlSb", "host_structure": "zinc-blende", "slip": "slip by 1/6[1 1 -2] on (1 1 1), in the glide set, beside an intrinsic fault, as in twinning", "series": ["The slip by 1/6[1 1 -2] on (1 1 1), in the glide set, beside an intrinsic fault, as in twinning in zinc-blende crystals", "Slip in zinc-blende AlSb"], "definition": "It's the generalised stacking-fault energy: the excess over the perfect crystal, for each unit of area, as the crystal above a plane slips on that below. Its highest value is the unstable fault energy, and isn't a dislocation's Peierls barrier. On the straight path the atoms and the cell relax only along the normal. No atom relaxes along the vector, and the plane keeps its smallest cell, so a lower route may exist.", "method": "r²SCAN, with plane waves and PAW, in a leaning periodic cell of 12 atoms with no vacuum, and one slip plane in its 21 Å. The learned potential PET-MAD mapped 99 shifts, up to 0.9 Å to either side of the straight path. It found no route over 4% lower, and r²SCAN's top fell by under 2% when it was shaken and freed sideways. The plane waves faded out smoothly about a cutoff of 300 eV, with Gaussian smearing of 0.05 eV, and energies are taken to zero width. It was relaxed on 6×6×1 (generalised) k-points, and its energy is on 11×11×1 (generalised). The DFT code's search for lower electronic states ran on each final structure, and included magnetic ones. HSE06, PBEsol and LDA repeated the highest points and the end as single points on r²SCAN's structures, at 300, 300 and 300 eV. The structures were scaled by 0.997 for PBEsol and 0.989 for LDA, which brings the pure host to that functional's own volume. HSE06 took the coarser mesh, and its energies add r²SCAN's change from that to the finer one. There is no spin–orbit coupling, and no vibration or temperature. Neighbours are listed out to 3.26 Å, or to 1.22 times the nearest one's distance if that is more.", "known_errors": "The energy of slip hasn't been checked against measurements. Cells half as long again moved six curves' tops by 0.3% on average. A search on a wider grid, with about four times the points, found no lower unbroken path for any of 20 curves drawn at random.", "geometry_r2SCAN": {"vector_in_the_printed_cells_ang": [2.184, 1.261, 0.0], "its_length_ang": 2.522, "gap_between_the_atomic_planes_ang": 0.892}, "straight_path": {"highest_energy_mJ_per_m2": {"r2SCAN": 1143, "HSE06": 1155, "PBEsol": 1105, "LDA": 1136}, "agreement": "The methods agree on the sign. They span 50, or 4% of their mean size.", "its_share_of_the_vector": 0.5, "steepest_slope_r2SCAN_GPa": 14.65, "curve_r2SCAN": {"share_of_the_vector": [0.0, 0.1, 0.2, 0.3, 0.4, 0.5, 0.6, 0.7, 0.8, 0.9, 1.0], "energy_mJ_per_m2": [31.0, 209, 564, 882, 1080, 1143, 1078, 879, 560, 206, 28.4], "restoring_stress_GPa": [0.0, 12.44, 14.34, 10.45, 5.16, -0.03, -5.23, -10.5, -14.33, -12.4, 0.0], "expansion_along_the_normal_ang": [0.03, 0.07, 0.15, 0.22, 0.28, 0.29, 0.27, 0.22, 0.14, 0.07, 0.03], "gap_on_the_mesh_eV": [1.57, 1.17, 0.57, 0.24, 0.14, 0.12, 0.14, 0.26, 0.59, 1.18, 1.58], "shortest_distance_across_the_plane_ang": ["Sb–Al 2.68", "Sb–Al 2.59", "Sb–Al 2.54", "Sb–Al 2.53", "Sb–Al 2.52", "Sb–Al 2.52", "Sb–Al 2.52", "Sb–Al 2.53", "Sb–Al 2.54", "Sb–Al 2.59", "Sb–Al 2.68"]}, "at_the_highest_point_r2SCAN": {"on_the_coarser_mesh_mJ_per_m2": 1143, "nearest_inequivalent_atoms": [{"element": "Sb", "height_ang": -4.15, "neighbours_ang": "3 Al at 2.675, 1 Al at 2.681", "bader_charge_e": -1.82}, {"element": "Al", "height_ang": -3.26, "neighbours_ang": "1 Sb at 2.634, 3 Sb at 2.675", "bader_charge_e": 1.86}, {"element": "Sb", "height_ang": -0.63, "neighbours_ang": "2 Al at 2.519, 1 Al at 2.634", "bader_charge_e": -1.82}, {"element": "Al", "height_ang": 0.63, "neighbours_ang": "2 Sb at 2.519, 1 Sb at 2.645", "bader_charge_e": 1.81}, {"element": "Sb", "height_ang": 3.27, "neighbours_ang": "1 Al at 2.645, 3 Al at 2.674", "bader_charge_e": -1.85}, {"element": "Al", "height_ang": 4.16, "neighbours_ang": "1 Sb at 2.669, 3 Sb at 2.674", "bader_charge_e": 1.84}], "cell_ang": [[4.368, 0.0, 0.0], [2.184, 3.783, 0.0], [-1.092, 1.892, 21.691]], "atoms_ang": ["Al 2.184 1.261 0.339", "Sb 2.184 1.261 3.007", "Al 4.368 2.522 3.909", "Sb 4.368 2.522 6.590", "Al 2.184 1.261 7.482", "Sb 2.184 1.261 10.116", "Al 1.092 3.153 11.370", "Sb 1.092 3.153 14.015", "Al 3.276 4.414 14.903", "Sb 3.276 4.414 17.571", "Al 3.276 1.892 18.467", "Sb 3.276 1.892 21.136"]}}, "energy_at_the_straight_path's_end_mJ_per_m2": {"r2SCAN": 28.4, "HSE06": 26.4, "PBEsol": 20.6, "LDA": 21.4}, "perfect_crystal_r2SCAN": {"space_group": "F-43m (216)", "unstrained_cell_to_which_the_indices_refer": {"a_ang": 6.178, "b_ang": 6.178, "c_ang": 6.178, "alpha": 90.0, "beta": 90.0, "gamma": 90.0}, "bulk_modulus_at_fixed_shape_and_sites_GPa": 56, "unstrained_gap_eV": 1.5, "atoms": [{"element": "Al", "neighbours_ang": "4 Sb at 2.675", "bader_charge_e": 1.84}, {"element": "Sb", "neighbours_ang": "4 Al at 2.675", "bader_charge_e": -1.84}]}, "run_times": ["r²SCAN relaxation of the perfect crystal, in the DFT code (2 atoms): 8 s on 8 vCPUs (AMD EPYC).", "a search of paths of slip on the learned potential PET-MAD (8 atoms): 21 s on 16 vCPUs (AMD EPYC).", "r²SCAN single points of the perfect crystal, in the DFT code (12 atoms): 23 s on 8 vCPUs (Intel Xeon).", "r²SCAN relaxations and single points along a slip, in the DFT code, 2 runs (12 atoms): 26 to 792 s each on 16 vCPUs (AMD EPYC, Intel Xeon).", "HSE06 single points on r²SCAN's structures, in the DFT code (12 atoms): 155 s on 16 vCPUs (Intel Xeon).", "PBEsol search for the perfect crystal's volume, in the DFT code (2 atoms): 4 s on 8 vCPUs (AMD EPYC).", "PBEsol single points on r²SCAN's structures, in the DFT code (12 atoms): 58 s on 16 vCPUs (Intel Xeon).", "LDA search for the perfect crystal's volume, in the DFT code (2 atoms): 4 s on 8 vCPUs (AMD EPYC).", "LDA single points on r²SCAN's structures, in the DFT code (12 atoms): 28 s on 16 vCPUs (Intel Xeon 6975P-C)."]}